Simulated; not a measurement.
{"formula": "Pd7InBi2", "space_group": "I4/mmm", "property": "Bader charges", "method": {"name": "r²SCAN, with Bader's analysis of the density", "program": "our DFT code", "known_error": "In our tests on over 100 crystals, our DFT code's and VASP's mean charges of an element differed by 0.01 e in the median, and by about 0.3 e at most, in perchlorates, where our DFT code's match a calculation with all the electrons."}, "notes": ["A Bader charge is not an oxidation state: in a salt it's usually smaller, and in an alloy it also counts how the atoms share the space.", "Our own script averages the atoms' charges, and gives any maximum of the density on a bond between two like atoms of a non-metal or metalloid to those atoms.", "Electrons between the atoms, as in an electride, count as an atom's unless the density has a maximum there.", "The values leave out spin–orbit coupling."], "structure": {"cell": {"a": 4.004, "c": 23.425}, "sites": [["Pd", "2a", 0, 0, 0], ["Pd", "4d", 0, 0.5, 0.25], ["Pd", "8g", 0, 0.5, 0.0849], ["In", "2b", 0, 0, 0.5], ["Bi", "4e", 0, 0, 0.1664]], "relaxed_in": "r²SCAN", "starting_structure": "a guess, made by putting other elements into a known structure and scaling its cell"}, "values": {"mean_charges_e": {"Pd": -0.28, "In": 0.85, "Bi": 0.54}, "mean_basin_volumes_Å3": {"Pd": 18.3, "In": 14.6, "Bi": 22.5}}, "ground_state": {"method": "r²SCAN", "program": "our DFT code", "energy_above_hull_meV_per_atom": 52, "magnetic_order": "none"}, "run_times": {"this_property": ["Our DFT code, r²SCAN single point with Bader charges (10 atoms, 576 k-points): 44 s on 4 vCPUs (Intel Xeon)."]}}